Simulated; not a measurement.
{"material": "P6₃/mmc Hf(10-11) on P2₁2₁2 As₂SO₆(001)", "family": "metals on semiconductors and insulators", "design": {"substrate": "As2SO6", "film": "Hf", "fit": 1}, "method": "One abrupt interface between two stoichiometric slabs in vacuum, at 0 K, with the film strained to the substrate. Indices are on the axes of each space group's standard setting. Each crystal was relaxed beforehand in r²SCAN+rVV10 in VASP. The learned potential PET-MAD ranked its faces and endings, and with D3 chose the arrangement, and but for magnetic metals and some other magnets set the film's thinning and inner displacements and each slab's far face, which DFT holds as they are. r²SCAN+rVV10 in our DFT code (PAW, 480 eV, dipole correction) relaxed up to 6 Å on each side of the interface, and the same atoms of each slab alone, for up to three pairs of endings. The values are those of the pair with the highest work of separation less the cost of its two cuts, which is the potential's less what the bare slabs gain in DFT. Band edges are those of the unstrained bulk crystals in HSE06, plus any spin–orbit shift from r²SCAN in VASP, lined up by the atoms' potentials in each slab's middle, and followed to the interface along any field there.", "check_against_measurements": {"summary": "The barriers were compared with published measurements on 249 pairs, whatever face was measured and with a pair's two barriers related by its measured gap, and were 0.45 eV off for electrons and 0.53 for holes (root mean square), with the largest misses on wide gaps. Their differences between two substrates under one metal beat predicting none, though for electrons only narrowly without the gaps of over 5 eV, but those between two metals on one substrate didn't: they were 0.44 eV off against 0.38, though 70% of those measured at 0.2 eV or more had the right sign. The works were compared with those of 62 pairs, mostly from liquid drops on ceramics or glass and then raised by 28% (the median by which the solid metals' calculated surface energies exceed their liquids' measured surface tensions), and were 0.76 J/m² too high on average, most of all on nitrides, SiC and diamond, and their differences were worse than predicting none (1.04 against 0.54 J/m²). The dipole is unchecked. Where two metals' barriers were calculated to differ by 0.65 eV or more, the measured difference was typically a third of that, so a ranking of metals is the calculation's, and may not hold in real contacts. The 25 electron barriers that were calculated at 0.6 eV or less, with 1.5 eV or more for holes, were 0.5 eV too low on average. About a fifth of the library was added after this comparison: most of its magnets, ordered alloys and semimetals, every crystal of over 24 atoms, and those with Pr, Nd or a noble gas. Eleven electron barriers with those metals, seven of them Cr's, were then 0.77 eV off, or 0.43 without Cr on BN, which was 2.2 eV too low. Three more were stopped unfinished.", "properties": {"electron barrier": {"bar": "missed, with an error in a change of substrate of 0.63 eV, against a bar of 0.40 and 1.31 for predicting no change", "least_change_taken_as_resolved": "0.65 eV"}, "hole barrier": {"bar": "missed, with an error in a change of substrate of 0.80 eV, against a bar of 0.40 and 1.71 for predicting no change", "least_change_taken_as_resolved": "0.8 eV"}}, "failed": {"a barrier's change between two metals on one substrate": "an error of 0.44 eV, against a bar of 0.40 and 0.38 for predicting no change", "work of separation": "an error in a change of 1.04 J/m², against a bar of 0.45 and 0.54 for predicting no change"}}, "known_limit": "Against measurements of liquid metals on crystals with a gap, this method's works of separation did worse than predicting no change. They are those of ideal, clean faces, and can be many times the measured ones, above all on diamond, SiC and nitrides.", "warnings": ["Nothing tests how far the two crystals would react in time, or whether this interface could be grown. Other faces, endings or oxygen contents can give very different values."], "caution": "Some of these results are doubtful; see the notes after them.", "substrate": {"formula": "As2SO6", "space_group": "P2_12_12", "lattice_lengths_A": [4.614, 11.477, 4.665], "face": "(001)", "cells_in_the_ending": 1, "outer_planes_before_relaxing": "O₂, As₂S at 0.8 Å, O₂ at 1.1 Å, O₄ at 1.7 Å", "on_the_relaxed_bare_face": "each element's outermost atom lies at a depth of 0.0 Å for O, 0.8 Å for S and 0.8 Å for As", "hse06_gap_eV": 5.72, "r2scan_rvv10_gap_without_spin_orbit_coupling_eV": 4.84, "spin_orbit_coupling_included": true, "bare_ionisation_energy_eV": 7.84, "bare_electron_affinity_eV": 2.12}, "film": {"formula": "Hf", "space_group": "P6_3/mmc", "lattice_lengths_A": [3.183, 3.183, 5.022], "face": "(10-11)", "cells_in_the_ending": 1, "outer_planes_before_relaxing": "Hf, Hf at 0.4 Å, Hf at 2.4 Å, Hf at 2.8 Å", "note": "The lattice lengths are the unstrained crystal's, and the bare levels the strained film's.", "bare_work_function_eV": 4.17}, "fit": "6 cells of Hf(10-11) on 2 of As₂SO₆(001), with [1-210] along [100], in 105.9 Å² and 204 atoms; the film is strained by +0.2% and −3.4% in the plane and +1.3% along its normal", "values": {"electron_barrier_eV": 3.11, "hole_barrier_eV": 2.61, "work_of_separation_J_per_m2": 4.19, "shortest_distance_across_A": 1.97, "interface_dipole_eV": -1.05}, "standard_errors": {}, "definitions": {"electron_barrier_eV": "The substrate's conduction edge less the Fermi level.", "hole_barrier_eV": "The Fermi level less the substrate's valence edge.", "work_of_separation_J_per_m2": "The energy to part the interface into two relaxed slabs, with the film still strained.", "shortest_distance_across_A": "The shortest distance between an atom of the substrate and one of the film.", "interface_dipole_eV": "How far joining raises the film's levels against the substrate's, from where a common vacuum level puts them."}, "search": ["the learned potential PET-MAD, with D3's dispersion, relaxed 32 placings, and has a work of separation of 3.03 J/m² for this one", "As₂SO₆ ends, before relaxing and in one cell of its face, in O₂, As₂S at 0.8 Å, O₂ at 1.1 Å, O₄ at 1.7 Å", "Hf ends, before relaxing and in one cell of its face, in Hf, Hf at 0.4 Å, Hf at 2.4 Å, Hf at 2.8 Å"], "other_endings": [], "bonding": "shortest distance across 1.97 Å (Hf–O, the film's atom first); contacts within 1.17 times their covalent radii and 0.7 Å of both atoms' shortest: Hf–O 18.9 per nm² at 1.97–2.38 Å, Hf–As 13.2 per nm² at 2.55–3.24 Å, Hf–S 1.9 per nm² at 2.90 Å", "structure": {"cell_A": [[9.228, 0.0, 0.0], [0.0, 11.477, 0.0], [0.0, 0.0, 43.2]], "symbols": "O O S As As O O O O O O O O As As S O O O O S As As O O O O O O O O As As S O O O O S As As O O O O O O O O As As S O O O O S As As O O O O O O O O As As S O O O O S As As O O O O O O O O As As S O O O O S As As O O O O O O O O As As S O O O O S As As O O O O O O O O As As S O O O O S As As O O O O O O O O As As S O O Hf Hf Hf Hf Hf Hf Hf Hf Hf Hf Hf Hf Hf Hf Hf Hf Hf Hf Hf Hf Hf Hf Hf Hf Hf Hf Hf Hf Hf Hf Hf Hf Hf Hf Hf Hf Hf Hf Hf Hf Hf Hf Hf Hf Hf Hf Hf Hf Hf Hf Hf Hf Hf Hf Hf Hf Hf Hf Hf Hf", "substrate_atoms": 144, "positions_from_the_learned_potential_A": [[2.85, 4.64, 6.75], [1.69, 6.8, 6.75], [2.29, 5.74, 7.5], [3.34, 2.29, 7.54], [1.27, 9.22, 7.54], [0.4, 2.79, 7.8], [4.21, 8.74, 7.8], [3.41, 6.27, 8.41], [1.24, 5.24, 8.51], [1.09, 10.94, 8.39], [3.56, 0.54, 8.36], [2.7, 2.99, 9.05], [1.91, 8.48, 9.03], [1.04, 3.54, 9.32], [3.58, 7.93, 9.29], [0.0, 0.01, 9.32], [0.57, 1.08, 10.11], [4.02, 10.43, 10.11], [2.89, 4.67, 11.42], [1.73, 6.8, 11.42], [2.31, 5.74, 12.2], [3.38, 2.21, 12.26], [1.23, 9.27, 12.26], [0.43, 2.75, 12.54], [4.18, 8.73, 12.54], [3.38, 6.26, 13.13], [1.23, 5.21, 13.13], [1.08, 10.95, 13.16], [3.54, 0.53, 13.16], [2.74, 2.99, 13.75], [1.87, 8.48, 13.75], [1.08, 3.53, 14.03], [3.54, 7.95, 14.03], [0.0, 0.0, 14.1], [0.58, 1.07, 14.88], [4.04, 10.41, 14.88], [2.88, 4.67, 16.08], [1.73, 6.81, 16.08], [2.31, 5.74, 16.86], [3.38, 2.21, 16.93], [1.23, 9.27, 16.93], [0.43, 2.75, 17.21], [4.18, 8.73, 17.21], [3.38, 6.26, 17.8], [1.23, 5.21, 17.8], [1.08, 10.95, 17.83], [3.54, 0.53, 17.83], [2.74, 2.99, 18.42], [1.87, 8.48, 18.42], [1.08, 3.53, 18.7], [3.54, 7.95, 18.7], [0.0, 0.0, 18.76], [0.61, 1.06, 19.54], [3.99, 10.43, 19.52], [1.84, 4.48, 22.1], [1.23, 6.69, 21.28], [1.89, 5.95, 22.31], [2.49, 3.03, 23.35], [1.33, 9.42, 21.47], [0.02, 2.64, 22.91], [5.27, 8.11, 22.48], [3.38, 6.29, 22.39], [1.32, 6.22, 23.66], [2.12, 0.14, 22.6], [5.78, 11.32, 22.65], [1.92, 3.55, 25.07], [2.94, 8.92, 22.17], [8.14, 4.86, 24.93], [3.77, 7.94, 23.28], [2.06, 0.07, 24.03], [3.07, 0.97, 24.71], [5.32, 10.37, 24.85], [7.46, 4.64, 6.75], [6.31, 6.8, 6.75], [6.91, 5.74, 7.5], [7.96, 2.29, 7.54], [5.88, 9.22, 7.54], [5.01, 2.79, 7.8], [8.82, 8.74, 7.8], [8.02, 6.27, 8.41], [5.86, 5.24, 8.51], [5.7, 10.94, 8.39], [8.17, 0.54, 8.36], [7.31, 2.99, 9.05], [6.53, 8.48, 9.03], [5.65, 3.54, 9.32], [8.19, 7.93, 9.29], [4.62, 0.01, 9.32], [5.19, 1.08, 10.11], [8.63, 10.43, 10.11], [7.5, 4.67, 11.42], [6.34, 6.8, 11.42], [6.92, 5.74, 12.2], [8.0, 2.21, 12.26], [5.84, 9.27, 12.26], [5.05, 2.75, 12.54], [8.79, 8.73, 12.54], [8.0, 6.26, 13.13], [5.84, 5.21, 13.13], [5.69, 10.95, 13.16], [8.15, 0.53, 13.16], [7.35, 2.99, 13.75], [6.49, 8.48, 13.75], [5.69, 3.53, 14.03], [8.15, 7.95, 14.03], [4.61, 0.0, 14.1], [5.19, 1.07, 14.88], [8.65, 10.41, 14.88], [7.5, 4.67, 16.08], [6.34, 6.81, 16.08], [6.92, 5.74, 16.86], [8.0, 2.21, 16.93], [5.84, 9.27, 16.93], [5.05, 2.75, 17.21], [8.79, 8.73, 17.21], [8.0, 6.26, 17.8], [5.84, 5.21, 17.8], [5.69, 10.95, 17.83], [8.15, 0.53, 17.83], [7.35, 2.99, 18.42], [6.49, 8.48, 18.42], [5.69, 3.53, 18.7], [8.15, 7.95, 18.7], [4.61, 0.0, 18.76], [5.17, 1.07, 19.54], [8.62, 10.39, 19.51], [8.1, 4.76, 21.46], [6.56, 6.25, 20.42], [6.95, 5.75, 21.68], [8.12, 2.83, 21.5], [6.8, 8.24, 23.35], [4.09, 3.55, 23.52], [0.23, 9.29, 22.64], [7.67, 6.9, 22.46], [5.96, 5.15, 22.53], [7.52, 11.38, 24.42], [0.76, 0.61, 24.63], [6.8, 2.56, 22.68], [6.01, 7.52, 24.9], [4.94, 4.55, 24.91], [9.0, 8.53, 25.52], [6.05, 11.4, 24.01], [5.74, 1.25, 24.61], [2.28, 10.18, 24.58], [4.81, 4.31, 36.45], [4.81, 7.43, 36.16], [3.28, 5.62, 34.17], [3.27, 8.68, 33.76], [4.81, 6.95, 31.65], [3.27, 4.27, 31.31], [3.25, 8.29, 29.05], [4.9, 5.75, 28.81], [3.11, 3.98, 26.75], [4.23, 6.83, 26.01], [6.35, 10.05, 36.45], [6.34, 1.69, 36.16], [4.81, 11.36, 34.17], [4.81, 2.94, 33.76], [6.35, 1.21, 31.65], [4.81, 10.0, 31.31], [4.75, 2.62, 29.26], [6.27, 11.4, 28.86], [5.0, 9.66, 26.85], [4.78, 1.31, 26.55], [1.73, 4.31, 36.45], [1.73, 7.43, 36.16], [0.2, 5.62, 34.17], [0.2, 8.68, 33.76], [1.74, 6.95, 31.65], [0.2, 4.27, 31.31], [0.13, 8.26, 28.7], [1.78, 5.66, 28.83], [0.12, 3.78, 27.04], [1.17, 6.34, 25.77], [3.27, 10.05, 36.45], [3.27, 1.69, 36.16], [1.74, 11.36, 34.17], [1.73, 2.94, 33.76], [3.28, 1.21, 31.65], [1.74, 10.0, 31.31], [1.76, 2.55, 29.25], [3.26, 11.29, 28.73], [2.0, 9.46, 26.54], [1.55, 1.21, 26.59], [7.89, 4.31, 36.45], [7.88, 7.43, 36.16], [6.35, 5.62, 34.17], [6.35, 8.68, 33.76], [7.89, 6.95, 31.65], [6.35, 4.27, 31.31], [6.44, 8.37, 29.14], [7.92, 5.52, 29.06], [6.36, 3.89, 27.03], [7.21, 6.86, 26.52], [0.2, 10.05, 36.45], [0.19, 1.69, 36.16], [7.89, 11.36, 34.17], [7.89, 2.94, 33.76], [0.2, 1.21, 31.65], [7.89, 10.0, 31.31], [7.87, 2.43, 29.24], [0.28, 11.32, 28.92], [7.94, 10.5, 26.59], [7.88, 2.24, 24.3]], "relaxed_positions_A": [[2.85, 4.64, 6.75], [1.69, 6.8, 6.75], [2.29, 5.74, 7.5], [3.34, 2.29, 7.54], [1.27, 9.22, 7.54], [0.4, 2.79, 7.8], [4.21, 8.74, 7.8], [3.41, 6.27, 8.41], [1.24, 5.24, 8.51], [1.09, 10.94, 8.39], [3.56, 0.54, 8.36], [2.7, 2.99, 9.05], [1.91, 8.48, 9.03], [1.04, 3.54, 9.32], [3.58, 7.93, 9.29], [0.0, 0.01, 9.32], [0.57, 1.08, 10.11], [4.02, 10.43, 10.11], [2.89, 4.67, 11.42], [1.73, 6.8, 11.42], [2.31, 5.74, 12.2], [3.38, 2.21, 12.26], [1.23, 9.27, 12.26], [0.43, 2.75, 12.54], [4.18, 8.73, 12.54], [3.38, 6.26, 13.13], [1.23, 5.21, 13.13], [1.08, 10.95, 13.16], [3.54, 0.53, 13.16], [2.74, 2.99, 13.75], [1.87, 8.48, 13.75], [1.08, 3.53, 14.03], [3.54, 7.95, 14.03], [0.0, 0.0, 14.1], [0.58, 1.07, 14.88], [4.04, 10.41, 14.88], [2.88, 4.67, 16.08], [1.73, 6.81, 16.08], [2.31, 5.74, 16.86], [3.38, 2.21, 16.93], [1.23, 9.27, 16.93], [0.43, 2.75, 17.21], [4.18, 8.73, 17.21], [3.38, 6.26, 17.8], [1.23, 5.21, 17.8], [1.08, 10.95, 17.83], [3.54, 0.53, 17.83], [2.74, 2.99, 18.42], [1.87, 8.48, 18.42], [1.08, 3.53, 18.7], [3.54, 7.95, 18.7], [0.0, 0.0, 18.76], [0.58, 1.08, 19.53], [4.03, 10.4, 19.53], [2.29, 4.63, 21.26], [1.66, 6.96, 21.22], [2.39, 5.87, 21.96], [2.36, 3.02, 23.58], [1.55, 8.85, 21.88], [-1.23, 2.87, 23.3], [5.74, 8.15, 22.71], [3.85, 6.29, 22.05], [1.87, 5.8, 23.36], [1.19, -0.3, 22.71], [5.96, 11.21, 22.57], [2.33, 3.13, 25.41], [3.27, 8.91, 22.34], [8.65, 5.13, 25.33], [4.19, 7.74, 23.34], [1.77, 0.07, 23.96], [2.92, 1.04, 23.83], [5.32, 10.87, 24.94], [7.46, 4.64, 6.75], [6.31, 6.8, 6.75], [6.91, 5.74, 7.5], [7.96, 2.29, 7.54], [5.88, 9.22, 7.54], [5.01, 2.79, 7.8], [8.82, 8.74, 7.8], [8.02, 6.27, 8.41], [5.86, 5.24, 8.51], [5.7, 10.94, 8.39], [8.17, 0.54, 8.36], [7.31, 2.99, 9.05], [6.53, 8.48, 9.03], [5.65, 3.54, 9.32], [8.19, 7.93, 9.29], [4.62, 0.01, 9.32], [5.19, 1.08, 10.11], [8.63, 10.43, 10.11], [7.5, 4.67, 11.42], [6.34, 6.8, 11.42], [6.92, 5.74, 12.2], [8.0, 2.21, 12.26], [5.84, 9.27, 12.26], [5.05, 2.75, 12.54], [8.79, 8.73, 12.54], [8.0, 6.26, 13.13], [5.84, 5.21, 13.13], [5.69, 10.95, 13.16], [8.15, 0.53, 13.16], [7.35, 2.99, 13.75], [6.49, 8.48, 13.75], [5.69, 3.53, 14.03], [8.15, 7.95, 14.03], [4.61, 0.0, 14.1], [5.19, 1.07, 14.88], [8.65, 10.41, 14.88], [7.5, 4.67, 16.08], [6.34, 6.81, 16.08], [6.92, 5.74, 16.86], [8.0, 2.21, 16.93], [5.84, 9.27, 16.93], [5.05, 2.75, 17.21], [8.79, 8.73, 17.21], [8.0, 6.26, 17.8], [5.84, 5.21, 17.8], [5.69, 10.95, 17.83], [8.15, 0.53, 17.83], [7.35, 2.99, 18.42], [6.49, 8.48, 18.42], [5.69, 3.53, 18.7], [8.15, 7.95, 18.7], [4.61, 0.0, 18.76], [5.19, 1.07, 19.53], [8.65, 10.41, 19.54], [8.4, 4.78, 21.24], [6.61, 6.21, 20.39], [7.36, 5.83, 21.54], [8.05, 2.75, 21.56], [7.47, 8.32, 23.37], [3.97, 3.43, 23.32], [0.9, 8.38, 23.45], [8.15, 6.98, 22.12], [6.48, 5.35, 22.65], [7.6, 11.43, 24.39], [0.8, 0.86, 24.84], [6.29, 2.9, 21.46], [5.54, 8.2, 25.54], [5.39, 5.22, 25.51], [8.63, 9.34, 26.95], [6.2, 11.56, 23.92], [5.76, 1.53, 24.24], [2.28, 10.45, 24.8], [5.45, 4.29, 36.44], [5.45, 7.4, 36.14], [3.91, 5.6, 34.16], [3.91, 8.66, 33.75], [5.45, 6.93, 31.64], [3.91, 4.24, 31.29], [3.91, 8.32, 29.18], [5.49, 5.68, 28.67], [3.88, 3.68, 26.92], [3.82, 7.12, 26.34], [6.99, 10.03, 36.44], [6.98, 1.67, 36.14], [5.45, 11.34, 34.16], [5.45, 2.92, 33.75], [6.99, 1.19, 31.64], [5.45, 9.98, 31.29], [5.48, 2.56, 29.28], [6.95, 11.33, 28.88], [5.37, 9.71, 26.82], [5.43, 1.21, 26.47], [2.37, 4.29, 36.44], [2.37, 7.4, 36.14], [0.84, 5.6, 34.16], [0.84, 8.66, 33.75], [2.38, 6.93, 31.64], [0.84, 4.24, 31.29], [0.8, 8.16, 29.16], [2.45, 5.66, 28.82], [0.94, 3.88, 26.96], [0.99, 7.12, 24.96], [3.91, 10.03, 36.44], [3.91, 1.67, 36.14], [2.38, 11.34, 34.16], [2.37, 2.92, 33.75], [3.91, 1.19, 31.64], [2.38, 9.98, 31.29], [2.36, 2.52, 29.29], [3.87, 11.4, 28.87], [2.3, 9.56, 26.81], [2.27, 1.2, 26.59], [8.53, 4.29, 36.44], [8.52, 7.4, 36.14], [6.99, 5.6, 34.16], [6.99, 8.66, 33.75], [8.53, 6.93, 31.64], [6.99, 4.24, 31.29], [7.02, 8.26, 29.21], [8.5, 5.46, 28.87], [7.05, 3.68, 26.93], [7.14, 7.14, 26.15], [0.84, 10.03, 36.44], [0.83, 1.67, 36.14], [8.53, 11.34, 34.16], [8.53, 2.92, 33.75], [0.84, 1.19, 31.64], [8.53, 9.98, 31.29], [8.57, 2.34, 29.1], [0.81, 11.19, 28.82], [8.47, 12.1, 26.33], [5.99, 3.47, 23.36]], "largest_force_eV_per_A": 0.161}, "notes_on_the_results": {"warnings": ["The joined cell has rearranged, moving an atom of As in As₂SO₆ by 3.9 Å and an atom of Hf in Hf by 4.6 Å, and another search could end elsewhere.", "The crystals have begun to react or mix, and the values include that. These atoms have lost at least half of their shortest bonds to their own crystal, and are bonded to the other: 6 O of As₂SO₆ (from As to Hf), 3 As of As₂SO₆ (from O to Hf) and 2 Hf of Hf (from Hf to O)."]}, "run_times": ["structure search with the learned potential PET-MAD and D3 (204 atoms): 978 s on 16 vCPUs (AMD EPYC).", "r²SCAN+rVV10 potentials and edges of a bulk crystal in our DFT code (18 atoms): 10 s on 16 vCPUs (Intel Xeon).", "HSE06 band edges of a bulk crystal in our DFT code (18 atoms): 16 s on 16 vCPUs (AMD EPYC).", "r²SCAN+rVV10 relaxation of a slab in our DFT code, 4 runs (60 to 204 atoms): 119 to 2,522 s each on 16 vCPUs (AMD EPYC).", "r²SCAN+rVV10 single point of a slab in our DFT code (204 atoms): 498 s on 60 vCPUs (Intel Xeon).", "r²SCAN+rVV10 single point of a slab in our DFT code, 2 runs (60 to 144 atoms): 219 to 245 s each on 16 vCPUs (AMD EPYC)."]}